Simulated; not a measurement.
{"material": "Cmcm NiB(110) on P-3m1 Er₂O₂Se(01-11)", "family": "metals on semiconductors and insulators", "design": {"substrate": "Er2O2Se", "film": "NiB", "fit": 1}, "method": "One abrupt interface between two stoichiometric slabs in vacuum, at 0 K, with the film strained to the substrate. Indices are on the axes of each space group's standard setting. Each crystal was relaxed beforehand in r²SCAN+rVV10 in VASP. The learned potential PET-MAD ranked its faces and endings, and with D3 chose the arrangement, and but for magnetic metals and some other magnets set the film's thinning and inner displacements and each slab's far face, which DFT holds as they are. r²SCAN+rVV10 in our DFT code (PAW, 480 eV, dipole correction) relaxed up to 6 Å on each side of the interface, and the same atoms of each slab alone, for up to three pairs of endings. The values are those of the pair with the highest work of separation less the cost of its two cuts, which is the potential's less what the bare slabs gain in DFT. Band edges are those of the unstrained bulk crystals in HSE06, plus any spin–orbit shift from r²SCAN in VASP, lined up by the atoms' potentials in each slab's middle, and followed to the interface along any field there.", "check_against_measurements": {"summary": "The barriers were compared with published measurements on 249 pairs, whatever face was measured and with a pair's two barriers related by its measured gap, and were 0.45 eV off for electrons and 0.53 for holes (root mean square), with the largest misses on wide gaps. Their differences between two substrates under one metal beat predicting none, though for electrons only narrowly without the gaps of over 5 eV, but those between two metals on one substrate didn't: they were 0.44 eV off against 0.38, though 70% of those measured at 0.2 eV or more had the right sign. The works were compared with those of 62 pairs, mostly from liquid drops on ceramics or glass and then raised by 28% (the median by which the solid metals' calculated surface energies exceed their liquids' measured surface tensions), and were 0.76 J/m² too high on average, most of all on nitrides, SiC and diamond, and their differences were worse than predicting none (1.04 against 0.54 J/m²). The dipole is unchecked. Where two metals' barriers were calculated to differ by 0.65 eV or more, the measured difference was typically a third of that, so a ranking of metals is the calculation's, and may not hold in real contacts. The 25 electron barriers that were calculated at 0.6 eV or less, with 1.5 eV or more for holes, were 0.5 eV too low on average. About a fifth of the library was added after this comparison: most of its magnets, ordered alloys and semimetals, every crystal of over 24 atoms, and those with Pr, Nd or a noble gas. Eleven electron barriers with those metals, seven of them Cr's, were then 0.77 eV off, or 0.43 without Cr on BN, which was 2.2 eV too low. Three more were stopped unfinished.", "properties": {"electron barrier": {"bar": "missed, with an error in a change of substrate of 0.63 eV, against a bar of 0.40 and 1.31 for predicting no change", "least_change_taken_as_resolved": "0.65 eV"}, "hole barrier": {"bar": "missed, with an error in a change of substrate of 0.80 eV, against a bar of 0.40 and 1.71 for predicting no change", "least_change_taken_as_resolved": "0.8 eV"}}, "failed": {"a barrier's change between two metals on one substrate": "an error of 0.44 eV, against a bar of 0.40 and 0.38 for predicting no change", "work of separation": "an error in a change of 1.04 J/m², against a bar of 0.45 and 0.54 for predicting no change"}}, "known_limit": "Against measurements of liquid metals on crystals with a gap, this method's works of separation did worse than predicting no change. They are those of ideal, clean faces, and can be many times the measured ones, above all on diamond, SiC and nitrides. Where our DFT code holds a lanthanide's 4f shell in the core, it uses pslibrary's PAW files with an added f projector. That projector was set by agreement with VASP, so a repeat in VASP isn't wholly independent.", "warnings": ["The 4f electrons of Er are held in the core, as for a trivalent atom, by pslibrary's PAW files with an added f projector that was set by agreement with VASP.", "Nothing tests how far the two crystals would react in time, or whether this interface could be grown. Other faces, endings or oxygen contents can give very different values."], "substrate": {"formula": "Er2O2Se", "space_group": "P-3m1", "lattice_lengths_A": [3.767, 3.767, 6.712], "face": "(01-11)", "cells_in_the_ending": 1, "outer_planes_before_relaxing": "O, Er₂Se at 0.9 Å, O at 1.7 Å, O at 2.9 Å", "on_the_relaxed_bare_face": "each element's outermost atom lies at a depth of 0.0 Å for O, 0.4 Å for Se and 0.6 Å for Er", "hse06_gap_eV": 2.97, "r2scan_rvv10_gap_without_spin_orbit_coupling_eV": 2.5, "spin_orbit_coupling_included": true, "bare_ionisation_energy_eV": 5.29, "bare_electron_affinity_eV": 2.32}, "film": {"formula": "NiB", "space_group": "Cmcm", "lattice_lengths_A": [2.908, 7.304, 2.959], "face": "(110)", "cells_in_the_ending": 1, "outer_planes_before_relaxing": "Ni, B at 0.8 Å, B at 1.1 Å, Ni at 1.9 Å", "on_the_relaxed_bare_face": "each element's outermost atom lies at a depth of 0.0 Å for Ni and 0.6 Å for B", "note": "The lattice lengths are the unstrained crystal's, and the bare levels the strained film's.", "bare_work_function_eV": 4.63}, "fit": "5 cells of NiB(110) on 2 of Er₂O₂Se(01-11), with [1-10] along [2-1-10], in 56.2 Å² and 150 atoms; the film is strained by +0.9% and −4.2% in the plane and +2.3% along its normal", "values": {"electron_barrier_eV": 1.39, "hole_barrier_eV": 1.59, "work_of_separation_J_per_m2": 1.36, "shortest_distance_across_A": 2.03, "interface_dipole_eV": 0.92}, "standard_errors": {}, "definitions": {"electron_barrier_eV": "The substrate's conduction edge less the Fermi level.", "hole_barrier_eV": "The Fermi level less the substrate's valence edge.", "work_of_separation_J_per_m2": "The energy to part the interface into two relaxed slabs, with the film still strained.", "shortest_distance_across_A": "The shortest distance between an atom of the substrate and one of the film.", "interface_dipole_eV": "How far joining raises the film's levels against the substrate's, from where a common vacuum level puts them."}, "search": ["the learned potential PET-MAD, with D3's dispersion, relaxed 32 placings, and has a work of separation of 1.44 J/m² for this one", "Er₂O₂Se ends, before relaxing and in one cell of its face, in O, Er₂Se at 0.9 Å, O at 1.7 Å, O at 2.9 Å", "NiB ends, before relaxing and in one cell of its face, in Ni, B at 0.8 Å, B at 1.1 Å, Ni at 1.9 Å", "the potential has no spin, and was given Y in place of Er"], "other_endings": [], "bonding": "shortest distance across 2.03 Å (Ni–O, the film's atom first); contacts within 1.17 times their covalent radii and 0.7 Å of both atoms' shortest: Ni–O 3.6 per nm² at 2.03–2.05 Å, Ni–Se 5.3 per nm² at 2.48–2.64 Å, Ni–Er 5.3 per nm² at 2.69–3.04 Å, B–Er 3.6 per nm² at 3.14–3.19 Å", "structure": {"cell_A": [[3.767, 0.0, 0.0], [0.0, 14.925, 0.0], [0.0, 0.0, 44.8]], "symbols": "O Er Se Er O O Er Se Er O O Er Se Er O O Er Se Er O O Er Se Er O O Er Se Er O O Er Se Er O O Er Se Er O O Er Se Er O O Er Se Er O O Er Se Er O O Er Se Er O O Er Se Er O O Er Se Er O Ni B B Ni Ni B B Ni Ni B B Ni Ni B B Ni Ni B B Ni Ni B B Ni Ni B B Ni Ni B B Ni Ni B B Ni Ni B B Ni Ni B B Ni Ni B B Ni Ni B B Ni Ni B B Ni Ni B B Ni Ni B B Ni Ni B B Ni Ni B B Ni Ni B B Ni Ni B B Ni", "substrate_atoms": 70, "positions_from_the_learned_potential_A": [[1.88, 4.42, 7.01], [3.77, 3.43, 7.62], [1.88, 1.09, 7.49], [1.88, 6.37, 7.99], [3.77, 5.41, 8.74], [0.0, 2.88, 9.82], [1.88, 1.9, 10.57], [1.88, 7.15, 10.77], [0.0, 4.9, 10.9], [1.88, 3.9, 11.62], [1.88, 1.45, 12.87], [0.0, 0.48, 13.61], [0.0, 5.71, 13.73], [1.88, 3.47, 13.85], [0.0, 2.49, 14.59], [3.77, 0.03, 15.81], [0.0, 6.51, 16.54], [1.88, 4.28, 16.67], [3.77, 2.04, 16.79], [1.88, 1.07, 17.52], [3.77, 6.06, 18.74], [1.88, 5.09, 19.48], [0.0, 2.85, 19.6], [1.88, 0.62, 19.72], [1.88, 7.1, 20.46], [1.92, 4.66, 21.73], [0.04, 3.67, 22.44], [1.88, 1.42, 22.56], [1.93, 6.67, 22.72], [0.06, 5.71, 23.54], [0.08, 3.15, 24.59], [1.92, 2.19, 25.33], [3.64, 0.04, 25.72], [0.17, 5.15, 25.76], [2.06, 4.15, 26.26], [3.77, 11.88, 7.01], [1.88, 10.89, 7.62], [0.0, 8.55, 7.49], [3.77, 13.83, 7.99], [1.88, 12.88, 8.74], [1.88, 10.35, 9.82], [3.77, 9.36, 10.57], [0.0, 14.61, 10.77], [1.88, 12.36, 10.9], [0.0, 11.37, 11.62], [3.77, 8.92, 12.87], [1.88, 7.94, 13.61], [1.88, 13.17, 13.73], [3.77, 10.93, 13.85], [1.88, 9.96, 14.59], [1.88, 7.49, 15.81], [1.88, 13.98, 16.54], [0.0, 11.74, 16.67], [1.88, 9.51, 16.79], [0.0, 8.53, 17.52], [1.88, 13.53, 18.74], [0.0, 12.55, 19.48], [1.88, 10.32, 19.6], [3.77, 8.08, 19.72], [0.0, 14.57, 20.46], [3.73, 12.09, 21.71], [1.85, 11.11, 22.46], [0.0, 8.86, 22.69], [3.72, 14.13, 22.67], [1.83, 13.18, 23.43], [1.81, 10.67, 24.68], [3.74, 9.78, 25.55], [2.06, 7.48, 25.95], [1.71, 12.75, 25.63], [3.58, 11.84, 26.31], [0.38, 7.63, 37.79], [2.28, 7.63, 37.2], [1.37, 6.13, 37.02], [3.21, 6.13, 36.06], [1.34, 7.63, 35.24], [3.24, 7.62, 34.48], [2.33, 6.13, 34.14], [0.47, 6.14, 33.34], [2.33, 7.63, 32.56], [0.46, 7.63, 31.77], [3.31, 6.14, 31.43], [1.43, 6.14, 30.65], [3.29, 7.64, 29.88], [1.36, 7.63, 29.06], [0.43, 6.15, 28.67], [2.32, 6.22, 28.07], [0.38, 10.61, 37.79], [2.28, 10.61, 37.2], [1.37, 9.12, 37.02], [3.21, 9.12, 36.06], [1.34, 10.61, 35.24], [3.24, 10.61, 34.48], [2.33, 9.11, 34.14], [0.47, 9.12, 33.34], [2.36, 10.62, 32.55], [0.5, 10.62, 31.75], [3.33, 9.13, 31.41], [1.46, 9.12, 30.63], [3.4, 10.56, 29.83], [1.49, 10.55, 28.88], [0.46, 9.1, 28.61], [2.36, 9.01, 28.01], [0.38, 13.6, 37.79], [2.28, 13.6, 37.2], [1.37, 12.1, 37.02], [3.21, 12.1, 36.06], [1.34, 13.6, 35.24], [3.24, 13.6, 34.48], [2.33, 12.1, 34.14], [0.47, 12.11, 33.34], [2.37, 13.61, 32.53], [0.52, 13.61, 31.72], [3.39, 12.12, 31.38], [1.54, 12.11, 30.63], [3.47, 13.61, 29.75], [1.59, 13.59, 28.75], [0.72, 12.09, 28.73], [2.62, 11.99, 28.07], [0.38, 1.66, 37.79], [2.28, 1.66, 37.2], [1.37, 0.16, 37.02], [3.21, 0.16, 36.06], [1.34, 1.66, 35.24], [3.24, 1.65, 34.48], [2.33, 0.16, 34.14], [0.47, 0.17, 33.34], [2.36, 1.66, 32.53], [0.5, 1.66, 31.71], [3.38, 0.17, 31.36], [1.53, 0.17, 30.6], [3.38, 1.67, 29.74], [1.48, 1.68, 28.76], [0.68, 0.16, 28.65], [2.58, 0.21, 27.9], [0.38, 4.64, 37.79], [2.28, 4.64, 37.2], [1.37, 3.15, 37.02], [3.21, 3.15, 36.06], [1.34, 4.64, 35.24], [3.24, 4.64, 34.48], [2.33, 3.14, 34.14], [0.47, 3.15, 33.34], [2.34, 4.63, 32.54], [0.47, 4.63, 31.75], [3.33, 3.14, 31.38], [1.46, 3.15, 30.59], [3.3, 4.68, 29.84], [1.39, 4.69, 29.0], [0.5, 3.18, 28.66], [2.4, 3.26, 28.02]], "relaxed_positions_A": [[1.88, 4.42, 7.01], [3.77, 3.43, 7.62], [1.88, 1.09, 7.49], [1.88, 6.37, 7.99], [3.77, 5.41, 8.74], [0.0, 2.88, 9.82], [1.88, 1.9, 10.57], [1.88, 7.15, 10.77], [0.0, 4.9, 10.9], [1.88, 3.9, 11.62], [1.88, 1.45, 12.87], [0.0, 0.48, 13.61], [0.0, 5.71, 13.73], [1.88, 3.47, 13.85], [0.0, 2.49, 14.59], [3.77, 0.03, 15.81], [0.0, 6.51, 16.54], [1.88, 4.28, 16.67], [3.77, 2.04, 16.79], [1.88, 1.07, 17.52], [3.77, 6.06, 18.74], [1.88, 5.09, 19.48], [0.0, 2.85, 19.6], [1.88, 0.62, 19.72], [1.88, 7.1, 20.46], [1.93, 4.66, 21.69], [0.05, 3.68, 22.41], [1.88, 1.42, 22.51], [1.94, 6.65, 22.69], [0.07, 5.69, 23.46], [0.1, 3.16, 24.52], [1.93, 2.2, 25.25], [3.64, 0.04, 25.6], [0.19, 5.13, 25.65], [2.08, 4.17, 26.12], [3.77, 11.88, 7.01], [1.88, 10.89, 7.62], [0.0, 8.55, 7.49], [3.77, 13.83, 7.99], [1.88, 12.88, 8.74], [1.88, 10.35, 9.82], [3.77, 9.36, 10.57], [0.0, 14.61, 10.77], [1.88, 12.36, 10.9], [0.0, 11.37, 11.62], [3.77, 8.92, 12.87], [1.88, 7.94, 13.61], [1.88, 13.17, 13.73], [3.77, 10.93, 13.85], [1.88, 9.96, 14.59], [1.88, 7.49, 15.81], [1.88, 13.98, 16.54], [0.0, 11.74, 16.67], [1.88, 9.51, 16.79], [0.0, 8.53, 17.52], [1.88, 13.53, 18.74], [0.0, 12.55, 19.48], [1.88, 10.32, 19.6], [3.77, 8.08, 19.72], [0.0, 14.57, 20.46], [3.72, 12.09, 21.68], [1.84, 11.11, 22.42], [0.0, 8.86, 22.63], [3.71, 14.11, 22.64], [1.82, 13.16, 23.35], [1.79, 10.67, 24.6], [3.72, 9.82, 25.46], [2.1, 7.46, 25.82], [1.69, 12.74, 25.54], [3.57, 11.86, 26.16], [0.38, 7.65, 37.74], [2.28, 7.65, 37.16], [1.37, 6.15, 36.97], [3.22, 6.15, 36.02], [1.35, 7.65, 35.2], [3.25, 7.65, 34.43], [2.33, 6.15, 34.09], [0.47, 6.16, 33.3], [2.33, 7.65, 32.5], [0.47, 7.65, 31.7], [3.32, 6.15, 31.37], [1.45, 6.15, 30.59], [3.3, 7.65, 29.8], [1.36, 7.64, 28.94], [0.43, 6.17, 28.61], [2.33, 6.23, 27.97], [0.38, 10.63, 37.74], [2.28, 10.63, 37.16], [1.37, 9.14, 36.97], [3.22, 9.14, 36.02], [1.35, 10.63, 35.2], [3.25, 10.63, 34.43], [2.33, 9.13, 34.09], [0.47, 9.14, 33.3], [2.35, 10.64, 32.49], [0.5, 10.64, 31.66], [3.34, 9.15, 31.35], [1.48, 9.15, 30.57], [3.4, 10.58, 29.72], [1.48, 10.58, 28.73], [0.47, 9.12, 28.53], [2.36, 9.02, 27.93], [0.38, 13.62, 37.74], [2.28, 13.62, 37.16], [1.37, 12.12, 36.97], [3.22, 12.12, 36.02], [1.35, 13.62, 35.2], [3.25, 13.62, 34.43], [2.33, 12.12, 34.09], [0.47, 12.13, 33.3], [2.36, 13.63, 32.48], [0.52, 13.63, 31.65], [3.38, 12.14, 31.32], [1.55, 12.14, 30.58], [3.46, 13.62, 29.66], [1.59, 13.6, 28.69], [0.7, 12.11, 28.64], [2.6, 12.02, 27.96], [0.38, 1.68, 37.74], [2.28, 1.68, 37.16], [1.37, 0.18, 36.97], [3.22, 0.18, 36.02], [1.35, 1.68, 35.2], [3.25, 1.67, 34.43], [2.33, 0.18, 34.09], [0.47, 0.19, 33.3], [2.35, 1.67, 32.47], [0.5, 1.67, 31.63], [3.37, 0.18, 31.3], [1.53, 0.18, 30.54], [3.38, 1.69, 29.64], [1.45, 1.69, 28.63], [0.66, 0.16, 28.55], [2.56, 0.22, 27.82], [0.38, 4.66, 37.74], [2.28, 4.66, 37.16], [1.37, 3.17, 36.97], [3.22, 3.17, 36.02], [1.35, 4.66, 35.2], [3.25, 4.66, 34.43], [2.33, 3.16, 34.09], [0.47, 3.17, 33.3], [2.34, 4.64, 32.49], [0.47, 4.65, 31.68], [3.34, 3.15, 31.32], [1.48, 3.16, 30.54], [3.3, 4.69, 29.74], [1.39, 4.7, 28.89], [0.5, 3.19, 28.59], [2.41, 3.27, 27.91]], "largest_force_eV_per_A": 0.079}, "run_times": ["structure search with the learned potential PET-MAD and D3 (150 atoms): 244 s on 16 vCPUs (AMD EPYC).", "r²SCAN+rVV10 potentials and edges of a bulk crystal in our DFT code (5 atoms): 4 s on 16 vCPUs (AMD EPYC).", "HSE06 band edges of a bulk crystal in our DFT code (5 atoms): 28 s on 16 vCPUs (AMD EPYC).", "r²SCAN+rVV10 relaxation of a slab in our DFT code, 3 runs (70 to 150 atoms): 105 to 385 s each on 16 vCPUs (AMD EPYC).", "r²SCAN+rVV10 single point of a slab in our DFT code, 3 runs (70 to 150 atoms): 52 to 423 s each on 16 vCPUs (AMD EPYC)."]}